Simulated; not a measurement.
{"series": "Adsorption of oxidants on chlorinated α-Al₂O₃(0001), with 5.1 terminal Cl and 5.1 bridging OH per nm²", "what_changes": "the oxidant", "about": "These values are gathered from the members' own records, and the series may have further members that aren't given here. A pair of members is compared in the methods that have both. The methods disagree on it if two put it in opposite orders, each by more than any stated margin, and it's otherwise too close to tell if one is within that margin. Signs are counted likewise. A percentage is null where the mean size is within the margin. Agreement between methods doesn't show that they're right.", "quantities": [{"quantity": "adsorption energy, in eV", "methods_and_checks": ["Plane-wave PAW DFT, with one adsorbate in a periodic slab's cell. A learned potential proposed the poses, r²SCAN+rVV10 relaxed the best, and the other functionals took its lowest structure, which they relaxed again on metals and left as it was elsewhere, so another form may be lower in them. Each value is for the lowest structure found in which the adsorbate stays whole, counted from the clean slab and the free adsorbate, and is negative for binding. A member that reacted in every start, or in effect in its lowest structure, is missing. Reactions weren't searched for and no barrier was calculated, so a member with no remark on a lower product may be only metastable too. Members can also differ in their cell, as each one's coverage shows, and unlike surfaces in their slab's thickness and in how fully they're ended."], "members": [{"member": "H2O", "note": "0.7 per nm²; O bonded to the surface's Al at 1.99 Å, hydrogen-bonded; its class is unchecked against measurements", "r²SCAN+rVV10": -0.86, "rev-vdW-DF2": -0.74, "RPBE-D3": -0.6, "HSE06-D3": -0.75, "ωB97M-V": -0.8}, {"member": "O2", "note": "0.7 per nm²; no bond to the surface; its class is unchecked against measurements", "r²SCAN+rVV10": -0.08, "rev-vdW-DF2": -0.07, "RPBE-D3": -0.08, "HSE06-D3": -0.07, "ωB97M-V": -0.08}, {"member": "O3", "note": "0.7 per nm²; hydrogen-bonded; its class is unchecked against measurements", "r²SCAN+rVV10": -0.44, "rev-vdW-DF2": -0.33, "RPBE-D3": -0.2, "HSE06-D3": -0.26, "ωB97M-V": -0.35}], "agreement": {"margin": 0.05, "all methods": {"on_each_member's_sign": {"agree": 3, "disagree": 0}, "on_each_pair's_order": {"agree": 3, "disagree": 0}}, "rev-vdW-DF2 against r²SCAN+rVV10": {"on_each_member's_sign": {"agree": 3, "disagree": 0}, "on_each_pair's_order": {"agree": 3, "disagree": 0}, "mean_difference": 0.08, "mean_absolute_difference_as_percent_of_the_mean_size": 17.4, "mean_absolute_difference_in_changes_between_members_as_percent_of_their_mean_size": 14.1}, "RPBE-D3 against r²SCAN+rVV10": {"on_each_member's_sign": {"agree": 3, "disagree": 0}, "on_each_pair's_order": {"agree": 3, "disagree": 0}, "mean_difference": 0.167, "mean_absolute_difference_as_percent_of_the_mean_size": 36.2, "mean_absolute_difference_in_changes_between_members_as_percent_of_their_mean_size": 33.3}, "HSE06-D3 against r²SCAN+rVV10": {"on_each_member's_sign": {"agree": 3, "disagree": 0}, "on_each_pair's_order": {"agree": 3, "disagree": 0}, "mean_difference": 0.1, "mean_absolute_difference_as_percent_of_the_mean_size": 21.7, "mean_absolute_difference_in_changes_between_members_as_percent_of_their_mean_size": 21.8}, "ωB97M-V against r²SCAN+rVV10": {"on_each_member's_sign": {"agree": 3, "disagree": 0}, "on_each_pair's_order": {"agree": 3, "disagree": 0}, "mean_difference": 0.05, "mean_absolute_difference_as_percent_of_the_mean_size": 10.9, "mean_absolute_difference_in_changes_between_members_as_percent_of_their_mean_size": 11.5}}}]}